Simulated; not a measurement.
{"film": "amorphous InGaZnO₄", "defect": "one added O", "series": "Added O atoms in amorphous InGaZnO₄, from site to site", "method": "Plane-wave PAW DFT in our DFT code, at the one k-point (¼, ¼, ¼) and at the film's own fixed lattice. r²SCAN found the structures, with the middle of a smooth cutoff at 330 eV in the searches and then at 540 eV. HSE06, DD-PBE0 and HISS are single points at those structures, at 510 eV. DD-PBE0 has 1/ε∞ = 0.276 of exact exchange, by the film's calculated ε∞, and HISS is a double range-separated hybrid. An even number of electrons was relaxed without spin, and then tested for a lower magnetic state in r²SCAN, but in the hybrids only at a peroxide's saddles with a narrow gap. \"HSE06, relaxed\" is no single point, but has each structure converged again in HSE06. At each charge DFT relaxed starting structures about the site. Where a first round of those gave a form of the wanted sort, with an even number of electrons, a learned potential proposed more. The lowest form of that sort was taken, which needn't be the lowest in the cell. Where hops were searched, it then settled, step by step, into any lower minimum that it reaches with its charge kept, either over less than 0.2 eV or, if that minimum is no hop away, by a way no higher than its lowest hop. The film wasn't annealed about it. At −2 the added O is an oxide ion like the rest, and is taken to be the one that is left over when all O are matched to the perfect film's sites by the least movement. At 0 two O are bonded, as a peroxide. The first starts lay within about 3.5 Å of the chosen O, and were followed wherever they relaxed to. The charge −1, which has one hole within 4.2 Å of the added O, was searched from their forms. A single hole counts as trapped if two atoms have at least 0.45 of its spin in r²SCAN, by Hirshfeld's moments. r²SCAN tends to spread a hole, and to distort the film too little about it. It may find none where a hybrid would, and the hybrids' single points may bind one too weakly. That, or a missed form, would make the correlation energy U too low. So a hole was also relaxed in HSE06 directly, with the metals pushed back from one O near the defect, and the spin set there. It began from r²SCAN's lowest minimum, or from the form with no hole, and r²SCAN's starts may include its result. In \"HSE06, relaxed\", levels and comparisons between sites take the lower of the two forms, unless that hole went over 4.2 Å away. Where it's over 0.1 eV the lower, those comparisons leave out the other methods' values that involve this charge, as a film's means always do. They leave out those values in every method where HSE06's hole didn't stay at the defect, and r²SCAN's lies over 0.2 eV above one that spread or went elsewhere. A hop moves the defect by over 1.5 Å, or changes which anions are bonded to each other. It keeps its charge all the way, and in r²SCAN has a barrier back of at least 0.15 eV. Ways on which the charge leaves for a band weren't aimed at, and don't count. An oxide ion often moves by pushing on the next, so any O within 3 Å of it may make that move. But where the spare's own place moves no more than 1.5 Å, it's called a rearrangement, and isn't ranked among the ion's hops. A peroxide's paths were searched without spin, so a lower one on which its two holes part would be missed. A hop's barrier is r²SCAN's highest saddle over the start, with no zero-point energy or correction for images. Where it has several, those within 0.1 eV of that one were tested too, and some lower ones, as where its prefactor is large. So was every saddle at which a peroxide's bond is over 1.6 Å long, or shared with a third O, as the hybrids raise those. Its rate adds the waiting time over any of them that lengthens the wait by a quarter or more in some method. An untested one may still be the slowest. A rate is along that one way, and counts no time in any minimum but the start. A hop's end may fall further. A single hop may be undone, so these aren't the activation energies of diffusion. Climbing-image nudged elastic bands (NEBs) ran towards the likeliest neighbouring minima. A saddle was sought at each hump, and any that converged was relaxed down both sides, until saddles, or NEBs with no hump, joined the two ends, or a few rounds had run. The lowest hops found are given, with each sort of end in turn. Rates are from harmonic transition-state theory with quantum modes and no thermal expansion, times Skodje and Truhlar's tunnelling factor for a parabolic barrier. A prefactor is one saddle's rate divided by exp(−barrier/kT), so it includes the zero-point energy, which the barrier leaves out. Every method's rate has r²SCAN's prefactor, in which any other mode within 15 cm⁻¹ of zero counts as 15. The modes are the whole cell's, at the lower cutoff. Structures and charges are r²SCAN's. A way that was still unjoined after a few rounds of NEBs was dropped, unless those put it under every joined hop, in which case more were run. In, Ga and Zn count as bonded to O, F or N within 2.65, 2.35 and 2.5 Å, and to Cl within 0.35 more. Two anions are bonded within 2.1 Å, or 2.3 with Cl. A metal's count of O leaves out an added O₂. Its bond to O is broken or made if it passes that length by 0.15 Å on both sides.", "film's_making": "The film is modelled by 8 cubic, periodic and stoichiometric cells of 168 atoms, with no surface and no hydrogen of their own. A learned potential cooled each from a melt, at 10 K/ps from 1,900 to 700 K, at no pressure. r²SCAN relaxed the cells to zero pressure, though a cube keeps a shear stress of about 1 GPa, and aged them: it put a vacancy (neutral, and +2) or a proton at each O, or a hydride beside each metal atom, relaxed, undid that and relaxed again, and kept any form that was over 0.04 eV lower with no O–O or metal–metal bond. A wider search can still find lower ones. A sputtered or ALD film isn't made so, and its structure may differ.", "known_errors": "At 14 sites of seven such defects in two compositions, r²SCAN's search was repeated with about twice the starts and paths. Two, of F and Cl in an O's place, found lower starts and hadn't ended. Of the others' 14 lowest barriers, eight stayed within 0.05 eV, and six fell, by 3 to 23%, so a lower hop is often missed. Converged again in cells four times as large, in r²SCAN at the lower cutoff, 13 barriers moved by 0.06 eV (root mean square; 4% of their mean), and one of them by about 20%. Another, which moves 26 atoms, didn't converge there. At the same structures, 94 r²SCAN barriers, none of them O₂'s, differed in VASP by 0.05 eV (root mean square; 4% of their mean), and the oxide ion's by 9%. Against the RPA at the same structures, 131 barriers of F, Cl, N₂ and the oxide ion differed by 8% in r²SCAN, 4% in HSE06, 5% in DD-PBE0 and 14% in HISS (root mean squares, over their mean of 1.3 eV). But 31 of a peroxide were on average 5% under the RPA's in r²SCAN, and 28% over it in HSE06, 33% in DD-PBE0 and 55% in HISS. These defects' prefactors weren't tested, and nor was the harmonic approximation.", "lab_check": "We know of no measured barrier or rate that is surely this defect's, so these values are unchecked.", "cell": {"atoms": "In24 Ga24 Zn24 O96", "side_Å": 12.93, "film's_density_g/cm³": 5.84}, "site": "cell 1, site 94, an O that was chosen at random, apart from its cell's others", "charges": [{"charge": "−2", "start": {"it_is": "an oxide ion", "its_anions": [{"atom": "O", "its_metals_(and_how_many_O_each_has)": "Ga at 1.87 Å (4 O), In at 2.11 Å (5 O), In at 2.11 Å (5 O)", "Bader_charge_e": -1.29}]}, "other_charges'_lowest_forms,_with_electrons_at_the_conduction_edge": {"0": {"away_Å": 2.5, "over_this_start,_with_that_move_but_no_barrier_eV": {"r²SCAN": 1.59, "HSE06": 2.08, "DD-PBE0": 2.93, "HISS": 3.16, "HSE06, relaxed": 2.1}}, "−1": {"away_Å": 0.2, "over_this_start,_with_that_move_but_no_barrier_eV": {"r²SCAN": 1.23, "HSE06": 1.63, "DD-PBE0": 2.05, "HISS": 2.15, "HSE06, relaxed": 1.64}}}, "search": "22 relaxations at neighbouring places, 21 NEBs and 23 saddles, some of which may be the same", "hops": [{"hop": "the spare oxide ion moves on", "the_spare's_place_moves,_whichever_O_takes_it,_by_Å": 1.61, "saddles_on_the_way": 2, "film's_change": {"furthest_move": "O by 1.61 Å", "move_over_0.5_Å": "8 O, 2 Zn and 2 In", "bonds_broken": "2 In–O and 7 Zn–O", "bonds_made": "3 In–O, 1 Ga–O and 4 Zn–O"}, "saddle": {"its_unstable_mode_moves_most": "O", "moving_O's_metals": "Ga at 1.80 Å (4 O), In at 2.04 Å (5 O)", "atoms_within_3.5_Å_of_the_moving_O_xyz": "O 0.00 0.00 0.00; Ga 0.06 0.47 1.74; In 1.60 -0.11 -1.26; Zn 1.13 -2.15 1.16; O -1.72 1.11 1.89; O 2.54 -1.34 0.15; O 1.74 1.04 2.16; O 0.18 -1.12 2.81; O 0.96 1.52 -2.48; O 0.59 -1.61 -2.60; O -0.10 -3.13 -0.02; O 0.18 3.26 0.57", "imaginary_wavenumber_cm⁻¹": 90}, "end": {"it_is": "an oxide ion", "its_anions": [{"atom": "O", "its_metals_(and_how_many_O_each_has)": "Ga at 1.84 Å (4 O), Zn at 2.00 Å (4 O), In at 2.12 Å (5 O)", "Bader_charge_e": -1.29}]}, "end_over_the_start_eV": {"r²SCAN": 0.73, "HSE06": 0.76, "DD-PBE0": 0.77, "HISS": 0.77, "HSE06, relaxed": 0.75}, "barrier_eV": {"r²SCAN": 0.99, "HSE06": 1.0, "DD-PBE0": 1.01, "HISS": 1.03, "HSE06, relaxed": 1.0}, "barrier's_range_across_methods": {"eV": 0.04, "percent_of_their_mean": 4}, "zero-point_change_eV": 0.0, "rates": {"100 °C": {"prefactor_THz": 19.0, "log10_of_the_rate_per_second": {"r²SCAN": -0.1, "HSE06": -0.3, "DD-PBE0": -0.4, "HISS": -0.7, "HSE06, relaxed": -0.3}, "range_in_decades": 0.6}, "250 °C": {"prefactor_THz": 21.0, "log10_of_the_rate_per_second": {"r²SCAN": 3.7, "HSE06": 3.7, "DD-PBE0": 3.5, "HISS": 3.3, "HSE06, relaxed": 3.7}, "range_in_decades": 0.4}, "400 °C": {"prefactor_THz": 21.0, "log10_of_the_rate_per_second": {"r²SCAN": 5.9, "HSE06": 5.8, "DD-PBE0": 5.7, "HISS": 5.6, "HSE06, relaxed": 5.8}, "range_in_decades": 0.3}}}, {"hop": "the spare oxide ion moves on", "the_spare's_place_moves,_whichever_O_takes_it,_by_Å": 4.28, "saddles_on_the_way": 4, "film's_change": {"furthest_move": "O by 2.63 Å", "move_over_0.5_Å": "6 O, 2 Zn, 3 In and 1 Ga", "bonds_broken": "6 In–O, 1 Ga–O and 3 Zn–O", "bonds_made": "5 In–O, 2 Ga–O and 4 Zn–O"}, "saddle": {"its_unstable_mode_moves_most": "O", "moving_O's_metals": "Ga at 1.82 Å (4 O), In at 2.02 Å (5 O)", "atoms_within_3.5_Å_of_the_moving_O_xyz": "O 0.00 0.00 0.00; Ga 1.04 -0.75 1.30; In -0.59 1.93 0.11; O -0.26 -0.77 2.64; O 1.59 2.43 0.23; Ga -1.95 -1.30 2.05; O 1.17 -2.59 1.46; O 2.74 -0.13 1.72; O -2.94 -1.39 0.52; O -2.70 1.88 0.32; Zn -3.30 0.22 -0.50; O -0.90 2.66 -1.97", "imaginary_wavenumber_cm⁻¹": 36}, "end": {"it_is": "an oxide ion", "its_anions": [{"atom": "O", "its_metals_(and_how_many_O_each_has)": "Ga at 1.86 Å (4 O), In at 2.14 Å (6 O), In at 2.21 Å (6 O), Zn at 2.21 Å (6 O)", "Bader_charge_e": -1.33}]}, "end_over_the_start_eV": {"r²SCAN": 1.01, "HSE06": 1.13, "DD-PBE0": 1.15, "HISS": 1.31}, "barrier_eV": {"r²SCAN": 1.58, "HSE06": 1.66, "DD-PBE0": 1.69, "HISS": 1.85, "HSE06, relaxed": 1.66}, "barrier's_range_across_methods": {"eV": 0.27, "percent_of_their_mean": 16}, "zero-point_change_eV": -0.05, "rates": {"100 °C": {"prefactor_THz": 27.0, "log10_of_the_rate_per_second": {"r²SCAN": -7.9, "HSE06": -9.0, "DD-PBE0": -9.4, "HISS": -11.5, "HSE06, relaxed": -9.1}, "range_in_decades": 3.6}, "250 °C": {"prefactor_THz": 22.0, "log10_of_the_rate_per_second": {"r²SCAN": -1.8, "HSE06": -2.7, "DD-PBE0": -2.9, "HISS": -4.4, "HSE06, relaxed": -2.7}, "range_in_decades": 2.6}, "400 °C": {"prefactor_THz": 21.0, "log10_of_the_rate_per_second": {"r²SCAN": 1.5, "HSE06": 0.9, "DD-PBE0": 0.7, "HISS": -0.5, "HSE06, relaxed": 0.9}, "range_in_decades": 2.0}}, "notes": ["At the end, relaxing in HSE06 led to another structure, with a move of 0.5 Å, so that has no value."]}], "barriers_of_the_other_hops_that_were_found,_in_r²SCAN_at_the_lower_cutoff_eV": [1.68, 1.76]}, {"charge": "0", "start": {"it_is": "a peroxide ion", "bonds": ["O–O at 1.484 Å"], "its_anions": [{"atom": "O", "its_metals_(and_how_many_O_each_has)": "Ga at 1.91 Å (4 O), In at 2.63 Å (6 O)", "Bader_charge_e": -0.73}, {"atom": "O", "its_metals_(and_how_many_O_each_has)": "In at 2.17 Å (5 O), In at 2.24 Å (5 O)", "Bader_charge_e": -0.67}]}, "other_charges'_lowest_forms,_with_electrons_at_the_conduction_edge": {"−1": {"away_Å": 2.4, "over_this_start,_with_that_move_but_no_barrier_eV": {"r²SCAN": -0.36, "HSE06": -0.45, "DD-PBE0": -0.87, "HISS": -1.01, "HSE06, relaxed": -0.46}}, "−2": {"away_Å": 2.5, "over_this_start,_with_that_move_but_no_barrier_eV": {"r²SCAN": -1.59, "HSE06": -2.08, "DD-PBE0": -2.93, "HISS": -3.16, "HSE06, relaxed": -2.1}}}, "search": "36 relaxations at neighbouring places, 12 NEBs and 15 saddles, some of which may be the same", "hops": [{"hop": "the O–O bond passes to another pair of O", "saddles_on_the_way": 1, "film's_change": {"furthest_move": "O by 1.37 Å", "move_over_0.5_Å": "1 O and 1 Ga", "bonds_broken": "1 Ga–O", "bonds_made": "1 In–O and 1 Ga–O"}, "saddle": {"its_unstable_mode_moves_most": "O", "bonds": ["O–O at 2.062 Å", "O–O at 1.926 Å"], "its_anions": [{"atom": "O", "its_metals_(and_how_many_O_each_has)": "Zn at 2.01 Å (4 O), Zn at 2.02 Å (4 O), In at 2.13 Å (5 O)", "Bader_charge_e": -1.04}, {"atom": "O", "its_metals_(and_how_many_O_each_has)": "Ga at 1.94 Å (5 O), In at 2.37 Å (5 O)", "Bader_charge_e": -0.73}, {"atom": "O", "its_metals_(and_how_many_O_each_has)": "In at 2.13 Å (5 O), Ga at 2.18 Å (5 O), In at 2.20 Å (6 O)", "Bader_charge_e": -0.97}], "moving_O's_metals": "Ga at 1.94 Å (5 O), In at 2.37 Å (5 O)", "atoms_within_3.5_Å_of_the_moving_O_xyz": "O 0.00 0.00 0.00; O -0.59 -1.05 -1.51; Ga -0.87 1.11 -1.34; O 0.13 1.53 1.38; In -0.85 -0.17 2.21; O -2.55 0.77 -0.71; O 0.41 2.48 -1.18; In 2.11 -1.64 0.84; In 2.25 1.37 -1.01; O 1.10 -0.83 2.61; O 2.30 -0.51 -1.83; Zn 1.87 0.96 2.22; O 2.96 0.28 0.74; In -2.66 -1.28 -1.13; O 0.96 -3.07 -0.07; O -2.75 -0.81 1.72; O -0.37 1.01 -3.19; Zn 0.00 3.39 0.60; In 0.90 -1.29 -3.10", "imaginary_wavenumber_cm⁻¹": 304}, "end": {"it_is": "a peroxide ion", "bonds": ["O–O at 1.523 Å"], "its_anions": [{"atom": "O", "its_metals_(and_how_many_O_each_has)": "Zn at 2.07 Å (4 O), Zn at 2.11 Å (4 O), In at 2.45 Å (6 O)", "Bader_charge_e": -0.71}, {"atom": "O", "its_metals_(and_how_many_O_each_has)": "Ga at 1.99 Å (5 O), In at 2.21 Å (6 O)", "Bader_charge_e": -0.74}]}, "end_over_the_start_eV": {"r²SCAN": -0.01, "HSE06": 0.0, "DD-PBE0": -0.01, "HISS": -0.01, "HSE06, relaxed": -0.01}, "barrier_eV": {"r²SCAN": 0.85, "HSE06": 1.3, "DD-PBE0": 1.38, "HISS": 1.68, "HSE06, relaxed": 1.31}, "barrier's_range_across_methods": {"eV": 0.83, "percent_of_their_mean": 63}, "zero-point_change_eV": -0.05, "rates": {"100 °C": {"prefactor_THz": 34.0, "log10_of_the_rate_per_second": {"r²SCAN": 2.0, "HSE06": -4.1, "DD-PBE0": -5.1, "HISS": -9.1, "HSE06, relaxed": -4.1}, "range_in_decades": 11.2}, "250 °C": {"prefactor_THz": 28.0, "log10_of_the_rate_per_second": {"r²SCAN": 5.2, "HSE06": 0.9, "DD-PBE0": 0.2, "HISS": -2.7, "HSE06, relaxed": 0.9}, "range_in_decades": 8.0}, "400 °C": {"prefactor_THz": 25.0, "log10_of_the_rate_per_second": {"r²SCAN": 7.0, "HSE06": 3.6, "DD-PBE0": 3.1, "HISS": 0.8, "HSE06, relaxed": 3.6}, "range_in_decades": 6.2}}}], "barriers_of_the_other_hops_that_were_found,_in_r²SCAN_at_the_lower_cutoff_eV": [1.73, 1.84, 1.96, 1.97, 2.3], "notes": ["In r²SCAN, HSE06, DD-PBE0, HISS and relaxed HSE06, another charge's lowest form lies under the top of every hop that was found, so it may sooner change its charge in a film that has free electrons. Doing so in place may take more."]}], "note_on_the_runs": "A run of rough relaxations has up to four, with the time of all and the steps of the longest.", "run_times": ["rough r²SCAN relaxations of a search, in our DFT code, 15 runs (169 atoms): 219 to 1,097 s each on 8 vCPUs (AMD EPYC, Intel Xeon).", "rough r²SCAN bands, with their saddles and descents, in our DFT code, 22 runs (169 atoms): 107 to 2,843 s each on 8 vCPUs (AMD EPYC, Intel Xeon).", "rough r²SCAN bands, with their saddles and descents, in our DFT code, 11 runs (169 atoms): 809 to 5,835 s each on 4 vCPUs (AMD EPYC, Intel Xeon).", "r²SCAN saddle search and single point, in our DFT code, 3 runs (169 atoms): 185 to 472 s each on 8 vCPUs (AMD EPYC, Intel Xeon).", "single points in HSE06, DD-PBE0, HISS, with the search for lower states, in our DFT code, 6 runs (169 atoms): 43 to 82 s each on one H100.", "HSE06 saddle search and single point, in our DFT code, 3 runs (169 atoms): 35 to 55 s each on one H100.", "r²SCAN relaxation and single point, in our DFT code, 3 runs (169 atoms): 206 to 628 s each on 8 vCPUs (AMD EPYC, Intel Xeon).", "HSE06 relaxation and single point, in our DFT code, 3 runs (169 atoms): 26 to 30 s each on one H100.", "the whole cell's rough r²SCAN force constants, by finite differences, in our DFT code, 3 runs (169 atoms): 184 to 230 s each on one H100.", "the whole cell's rough r²SCAN force constants, by finite differences, in our DFT code, 2 runs (169 atoms): 14,694 to 14,698 s each on 4 vCPUs (AMD EPYC)."]}